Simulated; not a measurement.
{"film": "amorphous In–Ga–Zn oxide (In:Ga:Zn = 1:1:2)", "defect": "a doubly ionised oxygen vacancy", "series": "Oxygen vacancies in whole cells of amorphous In–Ga–Zn oxides, from film to film", "method": "Plane-wave PAW DFT in our DFT code, at the one k-point (¼, ¼, ¼) and at the film's own fixed lattice. r²SCAN found the structures, with the middle of a smooth cutoff at 330 eV in the searches and then at 540 eV. HSE06, DD-PBE0 and HISS are single points at those structures, at 510 eV. DD-PBE0 has 1/ε∞ = 0.28 of exact exchange, by the film's calculated ε∞, and HISS is a double range-separated hybrid. An even number of electrons was relaxed without spin, and then tested for a lower magnetic state in r²SCAN, but not in the hybrids. \"HSE06, relaxed\" has each structure converged again in HSE06. The search alone was at the k-point (½, ½, ½). A site is named by the metals about its O in the perfect film. A vacancy's site is the O's place that is left over when all O are matched to those by the least movement. The vacancy was relaxed at every O, and again with each near O halfway into it. Further starts came from a learned potential, which relaxed nine hard shakes at every O, and annealed the 16 lowest sites for 16 ps at up to 900 K. The neutral vacancy was relaxed at every O and about the lowest ionised forms, with metals drawn together, but had no anneal of its own, which may raise the level. A neutral form counts only if it keeps its electrons, though one that gives them to the conduction band may lie lower. A minimum or a hop wasn't kept if its atoms that move over 0.5 Å (16 or more, for a neutral form) form a chain across the cell, and so join their own images. A glass can relax for good when it's disturbed. So at low or limiting minima the defect was undone and the film relaxed, and any gain of over 0.05 eV was added back there, and at each minimum that is nearer to that film than to the first. That test can miss a gain, so a low site may still owe some of its depth to one. It can also find a gain that a form hadn't taken, which puts that form too high. A vacancy's O was put back in its own place and in other holes, 24 of them for the lowest sites. Hops between those minima were then tried in rounds, the likeliest to carry the flow first, by nudged elastic bands, and each saddle was converged and relaxed down both sides. It gets the lesser of their gains, and lies no lower than either. A converged elastic band also joins its own ends, at its top, and a low one that failed to was run longer, with twice the images. A band can step over a narrow saddle or a gain, or pass through a minimum or a hop that spans the cell, and so may join its ends too low. A minimum's chain across the cell was counted from the first film. But once the search had ended, up to two refused minima of charge +2 were tested further, if they lay over 0.05 eV under the lowest and had no chain as counted from a film that had relaxed for good. Each was kept if it stayed that low after more tests for a gain, and also after allowing for its change against plain vacancies in a cell four times as large. A gain that those tests found was also added back at any kept minimum that is nearer to its film than to every earlier one. The long-range barrier is the top of the lowest way that was found from a site to its own periodic image, over the cell's lowest site, without the zero-point energy. The diffusivity D is that of one defect in equilibrium on the whole periodic network, as the mean of three axes. The search aims at the lowest way in any direction, so D is often that of one channel, which repeats from cell to cell. Rates are from harmonic transition-state theory with quantum modes and no thermal expansion, times Skodje and Truhlar's tunnelling factor for a parabolic barrier. A prefactor is one saddle's rate divided by exp(−barrier/kT), so it includes the zero-point energy, which the barrier leaves out. Every method's rate has r²SCAN's prefactor, in which any other mode within 15 cm⁻¹ of zero counts as 15. The modes are the whole cell's, at the search's settings. A site's share of the time includes its vibrations' free energy, and a rate from the lowest site counts only for that site's share. Only the sites and saddles that matter most were converged at 540 eV, and have their own hybrids and modes. The rest keep the search's energies, moved as those moved on average, though a hybrid can reorder them by a few tenths of an eV. A linear fit of ours, of the hybrids' energies to interatomic distances, then picked any further minima of charge +2 that a hybrid might put under the lowest, and up to three of those were converged too. One was passed over if it lay in another relaxed film, or if its own or a neighbour's undoing showed a gain in r²SCAN, or by that fit one of over half its depth in a hybrid. No value is the fit's. It also picked saddles to converge, where their assumed heights made a hybrid's way across seem too low or too high. A step's free energy is never taken as lower than that of either end. Where unconverged minima more than halved D in that way, the weightiest were converged too. A missed hop would make D too low, and a missed deeper site too high. A real film also has rarer and deeper sites than one cell, and other defects that trap, so fewer defects should move more slowly there. A formation energy has the Fermi level at the same method's conduction edge, with the atoms at rest, counts O from ½O₂ and H from ½H₂, and has Kumagai and Oba's correction for a charge's images, as the mean over the cell's converged structures at that charge. The level is the Fermi level at which the lowest forms that were found at the two charges tie, wherever they lie in the cell. It's counted from that edge, so one in the gap is negative. D is the vacancy's, as the net flow of O that it carries, and not a tracer's. D at the edge is for the Fermi level at the conduction edge, if the ionised vacancy freely becomes the cell's lowest neutral one, which is assumed not to move. That one's hops would raise it, and a lower neutral form would lower it. It leaves out the charge +1, and the change in vibrations between those two. In, Ga and Zn count as bonded to O within 2.65, 2.35 and 2.5 Å, and to H within 2.45, 2.2 and 2.25. A bond to O is broken or made if it passes that by 0.15 Å on both sides.", "film's_making": "The film is modelled by 8 cubic, periodic and stoichiometric cells of 162 atoms, with no surface and no hydrogen of their own. A learned potential cooled each from a melt, at 30 K/ps from 1,900 to 700 K, at no pressure. Most compositions were cooled more slowly, but those like this one then tend to crystallise. r²SCAN relaxed the cells to zero pressure, though a cube keeps a shear stress of about 1 GPa, and aged them: it put a vacancy (neutral, and +2) or a proton at each O, or a hydride beside each metal atom, relaxed, undid that and relaxed again, and kept any form that was over 0.04 eV lower with no O–O or metal–metal bond. A wider search can still find lower ones. A sputtered or ALD film isn't made so, and its structure may differ.", "known_errors": "An ionised vacancy's change fills much of so small a cell, so one cell's figures are rough. In six cells of different compositions, r²SCAN's search went on with more starts at every O, about 65% more hops and a longer anneal at 1,000 K. That found a lower way across in three, by 0.10 to 0.32 eV, and moved the barrier by 0.13 eV (root mean square; 9%) and D at 300 °C by 0.9 of a decade. In 12 cells the lowest site and the two weightiest saddles were converged again in a cell eight times as large, in r²SCAN at the lower cutoff and with no new search. The heights of 19 saddles moved by 0.27 eV (root mean square; 19% of the mean barrier), and by up to 0.8, while 5 didn't converge. None of those cells was of lowered density. A minimum that is nearer to several relaxed films than to the first takes the greatest of their gains, which may be too much. At the search's own sites every method takes r²SCAN's gain, which the lowest has in about a third of the cells. Some of a site's depth in a hybrid may be a gain of the film's that r²SCAN lacks. The remaining tests were of single hops in such films. At the full cutoff and with opposite finite differences, 12 hops' r²SCAN prefactors moved by 0.08 of a decade (root mean square; 20%), but the harmonic approximation itself wasn't tested. At the same structures, 31 r²SCAN barriers differed in VASP by 0.05 eV (root mean square; 6%). Against the RPA at the same structures, 36 barriers of defects with H were on average 12% lower in r²SCAN, and 7 to 8% in HSE06 and DD-PBE0, while HISS's scattered by 12%. For 24 of bare vacancies, the root mean square difference was 5% in HSE06 and DD-PBE0, 10% in r²SCAN and 14% in HISS.", "lab_check": "We found no measured barrier or rate that is known to be this defect's, so these values are unchecked. Models of films' anneals and transistors' drift that were built on like calculations have missed their tests against measurements.", "cell": {"name": "cell 5", "atoms": "In18 Ga18 Zn36 O90", "side_Å": 12.83, "film's_density_g/cm³": 5.67, "defects_per_cm³": "5e+20"}, "search": "676 relaxations and 630 tried hops gave 559 minima and 331 saddles that were kept. Of those, 7 sites and 8 tops were converged at 540 eV and kept, which in r²SCAN at 300 °C have 85% of the defect's time and 76% of the resistance. The main ones are given.", "lowest_sites": [{"site": "O 146 (In2GaZn)", "film's_change": {"furthest_move": "Ga by 1.32 Å", "move_over_0.5_Å": "2 Ga, 5 Zn and 7 O", "bonds_broken": "1 Ga–O and 5 Zn–O", "bonds_made": "1 In–O, 2 Ga–O and 4 Zn–O"}, "over_the_lowest_eV": {"r²SCAN": 0.0, "HSE06": 0.0, "DD-PBE0": 0.0, "HISS": 0.0, "HSE06, relaxed": 0.0}, "share_of_the_defect's_time_in_r²SCAN": {"100 °C": "9%", "400 °C": "3%"}}, {"site": "O 160 (InZn2)", "film's_change": {"furthest_move": "Ga by 1.55 Å", "move_over_0.5_Å": "2 Ga, 5 Zn, 8 O and 2 In", "bonds_broken": "3 Ga–O and 5 Zn–O", "bonds_made": "2 In–O, 2 Ga–O and 6 Zn–O"}, "over_the_lowest_eV": {"r²SCAN": 0.05, "HSE06": 0.01, "DD-PBE0": 0.02, "HISS": 0.06, "HSE06, relaxed": 0.01}, "share_of_the_defect's_time_in_r²SCAN": {"100 °C": "28%", "400 °C": "18%"}}], "lowest_way_across_in_r²SCAN": {"steps": 12, "sites": "O 149 (In2Zn2), O 150 (In2Zn2), O 83 (Zn4), O 84 (Zn4), O 149 (In2Zn2)"}, "limiting_steps": [{"step": "O moves into the vacancy", "top": "a saddle", "sites": ["Zn4", "In2Zn2"], "O_moves_Å": 2.13, "film's_change": {"furthest_move": "O by 2.13 Å", "move_over_0.5_Å": "5 O and 2 Zn", "bonds_broken": "4 In–O and 2 Zn–O", "bonds_made": "5 Zn–O"}, "moving_O's_metals": "Zn at 1.85 Å (3 O), Zn at 1.94 Å (3 O), In at 2.29 Å (5 O)", "atoms_within_3.5_Å_of_the_moving_O_xyz": "O 0.00 0.00 0.00; Zn -0.05 -1.06 1.51; Zn 0.86 1.72 0.29; In 1.74 -0.37 -1.45; Zn -1.12 -1.47 -1.70; O 1.76 1.75 -1.40; O 0.70 -2.05 -1.86; Zn -2.71 0.68 0.71; O 0.70 2.34 2.03; O 3.27 -0.25 -0.03; O -2.97 -1.15 1.08; O -0.47 -2.98 1.60", "imaginary_wavenumber_cm⁻¹": 20, "over_the_lowest_site_eV": {"r²SCAN": 1.28, "HSE06": 1.29, "DD-PBE0": 1.34, "HISS": 1.5}, "prefactor_from_r²SCAN's_lowest_site_THz": {"100 °C": 230.0, "200 °C": 210.0, "300 °C": 200.0, "400 °C": 200.0}, "share_of_the_network's_resistance_in_r²SCAN": {"100 °C": "57%", "400 °C": "26%"}, "sets_the_barrier_in": ["r²SCAN"], "notes": ["Here, a run in relaxed HSE06 failed."]}, {"step": "O moves into the vacancy", "top": "a saddle", "sites": ["In2Zn2", "Zn4"], "O_moves_Å": 2.21, "film's_change": {"furthest_move": "O by 2.21 Å", "move_over_0.5_Å": "4 O and 3 Zn", "bonds_broken": "5 Zn–O", "bonds_made": "3 In–O and 3 Zn–O"}, "moving_O's_metals": "Zn at 1.81 Å (3 O), Zn at 1.94 Å (4 O), In at 2.14 Å (5 O)", "atoms_within_3.5_Å_of_the_moving_O_xyz": "O 0.00 0.00 0.00; Zn -0.48 -1.16 1.31; Zn 0.80 1.76 0.13; In 1.29 -0.51 -1.64; O 1.38 1.60 -1.75; O 0.26 2.22 1.89; O 2.91 -0.35 -0.33; O 0.16 -2.12 -2.11; Zn -1.68 -1.70 -2.14; Zn -3.23 0.70 0.42; In 2.97 0.01 1.66; O -0.24 -1.28 3.21; O -0.96 -3.06 1.33", "imaginary_wavenumber_cm⁻¹": 33, "over_the_lowest_site_eV": {"r²SCAN": 1.31, "HSE06": 1.27, "DD-PBE0": 1.32, "HISS": 1.44, "HSE06, relaxed": 1.27}, "prefactor_from_r²SCAN's_lowest_site_THz": {"100 °C": 160.0, "200 °C": 160.0, "300 °C": 160.0, "400 °C": 160.0}, "share_of_the_network's_resistance_in_r²SCAN": {"100 °C": "20%", "400 °C": "15%"}, "sets_the_barrier_in": ["HSE06", "DD-PBE0", "HISS", "HSE06, relaxed"]}, {"step": "O moves into the vacancy", "top": "a saddle", "sites": ["Zn4", "In2Zn2"], "O_moves_Å": 2.1, "film's_change": {"furthest_move": "O by 2.10 Å", "move_over_0.5_Å": "5 O and 3 Zn", "bonds_broken": "4 In–O and 4 Zn–O", "bonds_made": "4 Zn–O"}, "moving_O's_metals": "Zn at 1.84 Å (3 O), Zn at 1.96 Å (3 O), In at 2.27 Å (5 O)", "atoms_within_3.5_Å_of_the_moving_O_xyz": "O 0.00 0.00 0.00; Zn -0.07 -1.03 1.52; Zn 0.87 1.73 0.24; In 1.68 -0.43 -1.47; Zn -1.14 -1.47 -1.67; O 1.68 1.70 -1.51; Zn -2.69 0.76 0.60; O 0.68 -2.14 -1.80; O 0.71 2.23 2.04; O -2.93 -1.11 0.85; O 3.25 -0.21 -0.11; O -1.55 -0.11 -2.89; O -0.50 -2.98 1.48", "imaginary_wavenumber_cm⁻¹": 35, "over_the_lowest_site_eV": {"r²SCAN": 1.39, "HSE06": 1.42, "DD-PBE0": 1.45, "HISS": 1.57, "HSE06, relaxed": 1.42}, "prefactor_from_r²SCAN's_lowest_site_THz": {"100 °C": 740.0, "200 °C": 750.0, "300 °C": 750.0, "400 °C": 760.0}, "share_of_the_network's_resistance_in_r²SCAN": {"100 °C": "7%", "400 °C": "16%"}}], "long-range_barrier_eV": {"r²SCAN": 1.28, "HSE06": 1.27, "DD-PBE0": 1.31, "HISS": 1.44, "HSE06, relaxed": 1.27}, "its_range_across_methods": {"eV": 0.17, "percent_of_their_mean": 13}, "that_barrier_plus_the_lowest_site's_formation_energy_eV": {"r²SCAN": 3.82, "HSE06": 4.11, "DD-PBE0": 5.03, "HISS": 5.25, "HSE06, relaxed": 4.15}, "plainly_relaxed_vacancies_over_the_lowest_site_in_r²SCAN_eV": {"least": 0.18, "median": 1.58}, "level_(+2/0)_between_the_lowest_forms,_from_the_conduction_edge_eV": {"r²SCAN": 0.05, "HSE06": -0.18, "DD-PBE0": -0.59, "HISS": -0.49, "HSE06, relaxed": -0.21}, "diffusivity": {"100 °C": {"log10_of_D_in_cm²/s": {"r²SCAN": -18.1, "HSE06": -18.4, "DD-PBE0": -18.7, "HISS": -19.9, "HSE06, relaxed": -18.4}, "range_in_decades": 1.8, "log10_of_D_at_the_edge": {"r²SCAN": -18.1, "HSE06": -21.8, "DD-PBE0": -33.4, "HISS": -32.4, "HSE06, relaxed": -22.6}}, "200 °C": {"log10_of_D_in_cm²/s": {"HSE06": -14.9, "DD-PBE0": -15.1, "HISS": -15.9, "HSE06, relaxed": -14.9}, "range_in_decades": 1.3, "log10_of_D_at_the_edge": {"HSE06": -17.1, "DD-PBE0": -26.3, "HISS": -25.4, "HSE06, relaxed": -17.8}}, "300 °C": {"log10_of_D_in_cm²/s": {"HSE06": -12.6, "DD-PBE0": -12.7, "HISS": -13.3, "HSE06, relaxed": -12.6}, "range_in_decades": 1.0}, "400 °C": {"log10_of_D_in_cm²/s": {"r²SCAN": -10.8, "HSE06": -11.0, "DD-PBE0": -11.1, "HISS": -11.6, "HSE06, relaxed": -11.0}, "range_in_decades": 0.7, "log10_of_D_at_the_edge": {"r²SCAN": -10.8, "HSE06": -12.0, "DD-PBE0": -18.3, "HISS": -17.7}}}, "Arrhenius_fit_of_D": {"activation_energy_eV": {"r²SCAN": 1.21, "HSE06": 1.24, "DD-PBE0": 1.27, "HISS": 1.39, "HSE06, relaxed": 1.23}, "log10_of_D0_in_cm²/s": {"r²SCAN": -1.8, "HSE06": -1.7, "DD-PBE0": -1.6, "HISS": -1.1, "HSE06, relaxed": -1.8}}, "notes": ["The defect was undone at 55 minima of charge +2, and the film gained under 0.05 eV at each.", "At 2 of the converged sites and tops the run in relaxed HSE06 failed or moved away, so the HSE06 single point stands in, plus the others' mean change on relaxing."], "run_times": ["rough r²SCAN relaxations of a search, in our DFT code, 185 runs (162 atoms): 44 to 1,828 s each on 4 vCPUs (AMD EPYC, Intel Xeon).", "rough r²SCAN searches for saddles, from guesses or nudged elastic bands, with their descents, in our DFT code, 212 runs (161 atoms): 440 to 4,480 s each on 4 vCPUs (AMD EPYC, Intel Xeon).", "r²SCAN relaxation and single point, in our DFT code, 8 runs (161 atoms): 165 to 331 s each on 8 vCPUs (AMD EPYC, Intel Xeon).", "single points in HSE06, DD-PBE0, HISS, with the search for lower states, in our DFT code, 14 runs (161 atoms): 579 to 1,803 s each on 16 vCPUs (AMD EPYC, Intel Xeon).", "HSE06 relaxation and single point, in our DFT code, 8 runs (161 atoms): 318 to 643 s each on 16 vCPUs (AMD EPYC, Intel Xeon).", "the whole cell's rough r²SCAN force constants, by finite differences, in our DFT code, 13 runs (161 atoms): 5,997 to 14,513 s each on 4 vCPUs (AMD EPYC, Intel Xeon).", "r²SCAN saddle search and single point, in our DFT code, 7 runs (161 atoms): 192 to 433 s each on 8 vCPUs (AMD EPYC, Intel Xeon).", "HSE06 saddle search and single point, in our DFT code, 5 runs (161 atoms): 622 to 7,785 s each on 16 vCPUs (AMD EPYC, Intel Xeon).", "the whole cell's rough r²SCAN force constants, by finite differences, in our DFT code (161 atoms): 126 s on one H100.", "single points in HSE06, DD-PBE0, HISS, with the search for lower states, in our DFT code (161 atoms): 39 s on one H100.", "HSE06 saddle search and single point, in our DFT code (161 atoms): 26 s on one H100.", "the molecule O₂ in each method, in our DFT code (2 atoms): 54 s on one H200."]}